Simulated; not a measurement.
{"material": "I4₁/amd YSi₂(103) on I4₁/amd TbPO₄(110)", "family": "metals on semiconductors and insulators", "design": {"substrate": "TbPO4", "film": "YSi2", "fit": 1}, "method": "One abrupt interface between two stoichiometric slabs in vacuum, at 0 K, with the film strained to the substrate. Each crystal was relaxed beforehand in r²SCAN+rVV10 in VASP. The learned potential PET-MAD ranked its faces and endings, and with D3 chose the arrangement, and but for a ferromagnet set the film's thinning and inner displacements and each slab's far face, which DFT holds as they are. r²SCAN+rVV10 in our DFT code (PAW, 480 eV, dipole correction) relaxed up to 6 Å on each side of the interface, and the same atoms of each slab alone, for up to three pairs of endings. The values are those of the pair with the highest work of separation less what its two cuts cost in the potential. Band edges are those of the unstrained bulk crystals in HSE06, plus any spin–orbit shift from r²SCAN in VASP, lined up by the atoms' potentials in each slab's middle, and followed to the interface along any field there.", "check_against_measurements": {"summary": "The barriers were compared with published measurements on 249 pairs, whatever face was measured and with a pair's two barriers related by its measured gap, and were 0.45 eV off for electrons and 0.53 for holes (root mean square), with the largest misses on wide gaps. Their differences between two substrates under one metal beat predicting none, though for electrons only narrowly without the gaps of over 5 eV, but those between two metals on one substrate didn't: they were 0.44 eV off against 0.38, though 70% of those measured at 0.2 eV or more had the right sign. The works were compared with those of 62 pairs, mostly from liquid drops on ceramics or glass and then raised by 28% (the median by which the solid metals' calculated surface energies exceed their liquids' measured surface tensions), and were 0.76 J/m² too high on average, most of all on nitrides, SiC and diamond, and their differences were worse than predicting none (1.04 against 0.54 J/m²). The dipole is unchecked. Where two metals' barriers were calculated to differ by 0.65 eV or more, the measured difference was typically a third of that, so a ranking of metals is the calculation's, and may not hold in real contacts. The 25 electron barriers that were calculated at 0.6 eV or less, with 1.5 eV or more for holes, were 0.5 eV too low on average. About a fifth of the library was added after this comparison: most of its magnets, ordered alloys and semimetals, every crystal of over 24 atoms, and those with Pr, Nd or a noble gas. Eleven electron barriers with those metals, seven of them Cr's, were then 0.77 eV off, or 0.43 without Cr on BN, which was 2.2 eV too low. Three more were stopped unfinished.", "properties": {"electron barrier": {"bar": "missed, with an error in a change of substrate of 0.63 eV, against a bar of 0.40 and 1.31 for predicting no change", "least_change_taken_as_resolved": "0.65 eV"}, "hole barrier": {"bar": "missed, with an error in a change of substrate of 0.80 eV, against a bar of 0.40 and 1.71 for predicting no change", "least_change_taken_as_resolved": "0.8 eV"}}, "failed": {"a barrier's change between two metals on one substrate": "an error of 0.44 eV, against a bar of 0.40 and 0.38 for predicting no change", "work of separation": "an error in a change of 1.04 J/m², against a bar of 0.45 and 0.54 for predicting no change"}}, "known_limit": "Against measurements of liquid metals on crystals with a gap, this method's works of separation did worse than predicting no change. They are those of ideal, clean faces, and can be many times the measured ones, above all on diamond, SiC and nitrides. Where our DFT code holds a lanthanide's 4f shell in the core, it uses pslibrary's PAW files with an added f projector. That projector was set by agreement with VASP, so a repeat in VASP isn't wholly independent.", "warnings": ["The 4f electrons of Tb are held in the core, as for a trivalent atom.", "Nothing tests whether the two crystals would react, or whether this interface could be grown. Other faces, endings or oxygen contents can give very different values."], "caution": "Some of these results are doubtful; see the notes after them.", "substrate": {"formula": "TbPO4", "space_group": "I4_1/amd", "lattice_lengths_A": [6.882, 6.882, 6.04], "face": "(110)", "cells_in_the_ending": 1, "outer_planes_before_relaxing": "O₂, TbP at 0.9 Å, O₂ at 1.7 Å, O₂ at 2.4 Å", "hse06_gap_eV": 7.91, "spin_orbit_coupling_included": true, "bare_ionisation_energy_eV": 8.93, "bare_electron_affinity_eV": 1.02}, "film": {"formula": "YSi2", "space_group": "I4_1/amd", "lattice_lengths_A": [3.953, 3.953, 14.593], "face": "(103)", "cells_in_the_ending": 1, "outer_planes_before_relaxing": "Si, YSi at 0.8 Å, YSi at 1.6 Å, Si at 2.3 Å", "bare_work_function_eV": 4.37}, "fit": "3 cells of YSi₂(103) on 4 of TbPO₄(110), with [33-1] along [1-1-1], in 117.6 Å² and 264 atoms; the film is strained by +3.5% and +1.9% in the plane and −2.2% along its normal", "values": {"electron_barrier_eV": 3.14, "hole_barrier_eV": 4.77, "work_of_separation_J_per_m2": 0.67, "shortest_distance_across_A": 2.26, "interface_dipole_eV": 0.21}, "standard_errors": {}, "definitions": {"electron_barrier_eV": "The substrate's conduction edge less the Fermi level.", "hole_barrier_eV": "The Fermi level less the substrate's valence edge.", "work_of_separation_J_per_m2": "The energy to part the interface into two relaxed slabs, with the film still strained.", "shortest_distance_across_A": "The shortest distance between an atom of the substrate and one of the film.", "interface_dipole_eV": "How far joining raises the film's levels against the substrate's, from where a common vacuum level puts them."}, "search": ["the learned potential PET-MAD, with D3's dispersion, relaxed 32 placings, and has a work of separation of 0.77 J/m² for this one", "TbPO₄ ends, before relaxing and in one cell of its face, in O₂, TbP at 0.9 Å, O₂ at 1.7 Å, O₂ at 2.4 Å", "YSi₂ ends, before relaxing and in one cell of its face, in Si, YSi at 0.8 Å, YSi at 1.6 Å, Si at 2.3 Å", "the potential has no spin, and was given Y in place of Tb"], "other_endings": [], "bonding": "shortest distance across 2.26 Å (Y–O, the film's atom first); contacts within 1.17 times their covalent radii and 0.7 Å of both atoms' shortest: Y–O 4.3 per nm² at 2.26–2.93 Å, Si–Tb 1.7 per nm² at 3.03–3.43 Å", "structure": {"cell_A": [[11.455, 0.0, 0.0], [-5.085, 10.264, 0.0], [0.0, 0.0, 44.8]], "symbols": "O O Tb P O O O O Tb P O O O O Tb P O O O O Tb P O O O O Tb P O O O O Tb P O O O O Tb P O O O O Tb P O O O O Tb P O O O O Tb P O O O O Tb P O O O O Tb P O O O O Tb P O O O O Tb P O O O O Tb P O O O O Tb P O O O O Tb P O O O O Tb P O O O O Tb P O O O O Tb P O O O O Tb P O O O O Tb P O O O O Tb P O O O O Tb P O O O O Tb P O O O O Tb P O O O O Tb P O O O O Tb P O O O O Tb P O O O O Tb P O O O O Tb P O O O O Tb P O O Si Si Y Y Si Si Si Si Y Y Si Si Si Si Y Y Si Si Si Si Y Y Si Si Si Si Y Y Si Si Si Si Y Y Si Si Si Si Y Y Si Si Si Si Y Y Si Si Si Si Y Y Si Si Si Si Y Y Si Si Si Si Y Y Si Si Si Si Y Y Si Si", "substrate_atoms": 192, "positions_from_the_learned_potential_A": [[4.51, 1.26, 6.75], [-1.32, 3.86, 6.73], [-2.22, 10.26, 7.74], [10.18, 2.56, 7.54], [3.18, 2.29, 8.43], [-0.0, 2.85, 8.44], [1.24, 0.35, 9.24], [1.94, 4.79, 9.25], [1.59, 2.57, 10.06], [11.45, 0.0, 10.09], [-0.21, 1.27, 10.94], [3.39, 3.87, 10.93], [0.53, 3.87, 11.64], [2.65, 1.26, 11.64], [-1.27, 2.57, 12.5], [2.86, 0.0, 12.5], [-0.91, 4.77, 13.35], [4.09, 0.36, 13.35], [2.82, 2.93, 14.08], [0.36, 2.2, 14.08], [-0.0, 0.0, 14.93], [1.59, 2.57, 14.93], [1.37, 3.83, 15.78], [1.81, 1.3, 15.78], [4.68, 1.3, 16.51], [-1.49, 3.83, 16.51], [2.86, 0.0, 17.36], [-1.27, 2.57, 17.36], [3.23, 2.2, 18.22], [-0.04, 2.93, 18.22], [1.23, 0.36, 18.95], [1.96, 4.77, 18.95], [1.59, 2.57, 19.8], [0.0, 0.0, 19.8], [-0.21, 1.25, 20.68], [3.39, 3.87, 20.66], [0.55, 3.84, 21.45], [2.61, 1.3, 21.37], [-1.24, 2.54, 22.26], [2.82, 0.03, 22.2], [-0.9, 4.76, 23.13], [4.1, 0.38, 22.98], [2.91, 2.84, 23.91], [0.4, 2.37, 24.0], [0.02, 0.02, 24.74], [1.69, 2.59, 24.84], [1.81, 3.87, 25.73], [1.7, 1.31, 25.71], [1.97, 6.39, 6.75], [-3.86, 9.0, 6.73], [0.32, 5.13, 7.74], [7.64, 7.7, 7.54], [0.64, 7.42, 8.43], [-2.54, 7.98, 8.44], [-1.3, 5.48, 9.24], [-0.6, 9.92, 9.25], [-0.95, 7.7, 10.06], [8.91, 5.13, 10.09], [-2.75, 6.4, 10.94], [0.85, 9.0, 10.93], [-2.01, 9.0, 11.64], [0.11, 6.4, 11.64], [-3.81, 7.7, 12.5], [0.32, 5.13, 12.5], [-3.45, 9.9, 13.35], [1.55, 5.49, 13.35], [0.28, 8.06, 14.08], [-2.18, 7.34, 14.08], [-2.54, 5.13, 14.93], [-0.95, 7.7, 14.93], [-1.17, 8.96, 15.78], [-0.73, 6.44, 15.78], [2.13, 6.44, 16.51], [-4.03, 8.96, 16.51], [0.32, 5.13, 17.36], [-3.81, 7.7, 17.36], [0.69, 7.34, 18.22], [-2.59, 8.06, 18.22], [-1.31, 5.49, 18.95], [-0.59, 9.9, 18.95], [-0.95, 7.7, 19.8], [-2.54, 5.13, 19.8], [-2.75, 6.39, 20.66], [0.85, 9.01, 20.68], [-2.07, 9.03, 21.34], [0.13, 6.37, 21.41], [7.6, 7.72, 22.16], [0.35, 5.12, 22.27], [-3.46, 9.96, 23.1], [1.57, 5.48, 23.14], [0.23, 8.02, 23.73], [-2.26, 7.3, 23.67], [8.91, 5.09, 24.58], [-1.08, 7.78, 24.53], [-1.28, 9.08, 25.27], [-0.98, 6.57, 25.5], [10.24, 1.26, 6.75], [4.41, 3.86, 6.73], [3.5, 10.26, 7.74], [4.46, 2.56, 7.54], [8.9, 2.29, 8.43], [5.73, 2.85, 8.44], [6.97, 0.35, 9.24], [7.67, 4.79, 9.25], [7.32, 2.57, 10.06], [5.73, 0.0, 10.09], [5.52, 1.27, 10.94], [9.12, 3.87, 10.93], [6.26, 3.87, 11.64], [8.38, 1.26, 11.64], [4.46, 2.57, 12.5], [8.59, 0.0, 12.5], [4.82, 4.77, 13.35], [9.82, 0.36, 13.35], [8.55, 2.93, 14.08], [6.09, 2.2, 14.08], [5.73, 0.0, 14.93], [7.32, 2.57, 14.93], [7.1, 3.83, 15.78], [7.54, 1.3, 15.78], [10.4, 1.3, 16.51], [4.24, 3.83, 16.51], [8.59, 0.0, 17.36], [4.46, 2.57, 17.36], [8.96, 2.2, 18.22], [5.68, 2.93, 18.22], [6.95, 0.36, 18.95], [7.68, 4.77, 18.95], [7.32, 2.57, 19.8], [5.73, 0.0, 19.8], [5.52, 1.26, 20.66], [9.13, 3.88, 20.68], [6.27, 3.84, 21.37], [8.41, 1.26, 21.43], [4.44, 2.57, 22.18], [3.54, 10.26, 22.28], [4.78, 4.74, 23.0], [9.84, 0.36, 23.17], [8.54, 2.77, 23.93], [6.03, 2.26, 23.87], [0.53, 10.23, 24.49], [7.26, 2.49, 24.77], [7.24, 3.76, 25.66], [7.19, 1.21, 25.68], [7.7, 6.39, 6.75], [1.87, 9.0, 6.73], [6.04, 5.13, 7.74], [1.91, 7.7, 7.54], [6.36, 7.42, 8.43], [3.18, 7.98, 8.44], [4.43, 5.48, 9.24], [5.12, 9.92, 9.25], [4.78, 7.7, 10.06], [3.18, 5.13, 10.09], [2.98, 6.4, 10.94], [6.58, 9.0, 10.93], [3.72, 9.0, 11.64], [5.84, 6.4, 11.64], [1.91, 7.7, 12.5], [6.05, 5.13, 12.5], [2.28, 9.9, 13.35], [7.28, 5.49, 13.35], [6.0, 8.06, 14.08], [3.55, 7.34, 14.08], [3.18, 5.13, 14.93], [4.78, 7.7, 14.93], [4.56, 8.96, 15.78], [5.0, 6.44, 15.78], [7.86, 6.44, 16.51], [1.69, 8.96, 16.51], [6.05, 5.13, 17.36], [1.91, 7.7, 17.36], [6.41, 7.34, 18.22], [3.14, 8.06, 18.22], [4.41, 5.49, 18.95], [5.14, 9.9, 18.95], [4.78, 7.7, 19.8], [3.18, 5.13, 19.8], [2.98, 6.39, 20.68], [6.57, 9.0, 20.66], [3.75, 9.0, 21.44], [5.85, 6.38, 21.37], [1.94, 7.69, 22.22], [6.05, 5.11, 22.21], [2.28, 9.91, 23.12], [7.25, 5.45, 23.11], [6.04, 8.16, 23.77], [3.57, 7.41, 23.9], [3.3, 5.17, 24.59], [4.91, 7.62, 24.68], [4.84, 8.71, 25.77], [5.21, 6.25, 25.26], [1.88, 5.16, 38.07], [-1.72, 7.4, 37.45], [4.71, 5.77, 37.24], [1.32, 7.88, 36.67], [-1.56, 9.67, 36.75], [2.19, 4.97, 35.81], [4.18, 3.74, 35.11], [0.63, 5.93, 34.33], [-2.15, 7.66, 34.35], [3.63, 6.44, 33.58], [0.84, 8.18, 33.64], [4.53, 3.5, 32.84], [-0.72, 9.16, 32.17], [2.92, 4.47, 31.35], [0.2, 6.21, 31.38], [5.93, 5.01, 30.75], [3.19, 6.7, 30.62], [-0.23, 8.85, 29.92], [1.71, 7.67, 29.11], [5.33, 3.01, 28.68], [2.22, 4.8, 28.15], [-0.96, 6.87, 27.72], [5.22, 5.21, 27.84], [1.9, 7.6, 26.82], [4.01, 8.58, 38.07], [5.49, 0.56, 37.45], [6.84, 9.19, 37.24], [8.53, 1.03, 36.67], [5.65, 2.83, 36.75], [4.31, 8.39, 35.81], [6.3, 7.16, 35.11], [2.76, 9.36, 34.33], [5.06, 0.82, 34.35], [5.75, 9.87, 33.58], [8.04, 1.34, 33.64], [6.65, 6.93, 32.84], [6.49, 2.32, 32.17], [5.11, 7.91, 31.29], [2.39, 9.61, 31.38], [-3.4, 8.45, 30.61], [5.37, 10.16, 30.56], [7.07, 1.96, 29.93], [9.1, 0.86, 28.91], [7.34, 6.46, 28.12], [4.65, 8.21, 28.1], [6.46, 0.14, 27.81], [-3.65, 8.7, 27.51], [9.95, 1.61, 26.85], [-0.24, 1.74, 38.07], [7.61, 3.98, 37.45], [2.59, 2.35, 37.24], [-0.8, 4.46, 36.67], [7.77, 6.25, 36.75], [0.06, 1.55, 35.81], [2.05, 0.31, 35.11], [9.96, 2.51, 34.33], [7.18, 4.24, 34.35], [1.5, 3.02, 33.58], [-1.29, 4.76, 33.64], [2.41, 0.08, 32.84], [-2.84, 5.74, 32.17], [0.89, 1.08, 31.34], [9.53, 2.76, 31.41], [3.89, 1.53, 30.69], [1.07, 3.28, 30.49], [-2.66, 5.62, 29.86], [-0.7, 4.38, 29.28], [-1.7, 9.8, 28.4], [0.95, 1.25, 28.24], [8.05, 3.65, 27.83], [3.87, 1.67, 27.43], [-0.63, 3.82, 27.06]], "relaxed_positions_A": [[4.51, 1.26, 6.75], [-1.32, 3.86, 6.73], [-2.22, 10.26, 7.74], [10.18, 2.56, 7.54], [3.18, 2.29, 8.43], [-0.0, 2.85, 8.44], [1.24, 0.35, 9.24], [1.94, 4.79, 9.25], [1.59, 2.57, 10.06], [11.45, 0.0, 10.09], [-0.21, 1.27, 10.94], [3.39, 3.87, 10.93], [0.53, 3.87, 11.64], [2.65, 1.26, 11.64], [-1.27, 2.57, 12.5], [2.86, 0.0, 12.5], [-0.91, 4.77, 13.35], [4.09, 0.36, 13.35], [2.82, 2.93, 14.08], [0.36, 2.2, 14.08], [0.0, 0.0, 14.93], [1.59, 2.57, 14.93], [1.37, 3.83, 15.78], [1.81, 1.3, 15.78], [4.68, 1.3, 16.51], [-1.49, 3.83, 16.51], [2.86, 0.0, 17.36], [-1.27, 2.57, 17.36], [3.23, 2.2, 18.22], [-0.04, 2.93, 18.22], [1.23, 0.36, 18.95], [1.96, 4.77, 18.95], [1.59, 2.57, 19.8], [0.0, 0.0, 19.8], [-0.22, 1.26, 20.67], [3.4, 3.86, 20.64], [0.55, 3.85, 21.43], [2.62, 1.29, 21.35], [-1.24, 2.54, 22.3], [2.82, 0.02, 22.19], [-0.9, 4.76, 23.13], [4.1, 0.37, 22.98], [2.91, 2.86, 23.85], [0.4, 2.32, 23.95], [0.03, 0.01, 24.79], [1.7, 2.57, 24.78], [1.74, 3.84, 25.66], [1.77, 1.28, 25.62], [1.97, 6.39, 6.75], [-3.86, 9.0, 6.73], [0.32, 5.13, 7.74], [7.64, 7.7, 7.54], [0.64, 7.42, 8.43], [-2.54, 7.98, 8.44], [-1.3, 5.48, 9.24], [-0.6, 9.92, 9.25], [-0.95, 7.7, 10.06], [8.91, 5.13, 10.09], [-2.75, 6.4, 10.94], [0.85, 9.0, 10.93], [-2.01, 9.0, 11.64], [0.11, 6.4, 11.64], [-3.81, 7.7, 12.5], [0.32, 5.13, 12.5], [-3.45, 9.9, 13.35], [1.55, 5.49, 13.35], [0.28, 8.06, 14.08], [-2.18, 7.34, 14.08], [-2.54, 5.13, 14.93], [-0.95, 7.7, 14.93], [-1.17, 8.96, 15.78], [-0.73, 6.44, 15.78], [2.13, 6.44, 16.51], [-4.03, 8.96, 16.51], [0.32, 5.13, 17.36], [-3.81, 7.7, 17.36], [0.69, 7.34, 18.22], [-2.59, 8.06, 18.22], [-1.31, 5.49, 18.95], [-0.59, 9.9, 18.95], [-0.95, 7.7, 19.8], [-2.54, 5.13, 19.8], [-2.76, 6.4, 20.65], [0.86, 9.0, 20.66], [-2.05, 9.02, 21.34], [0.11, 6.38, 21.41], [7.6, 7.72, 22.2], [0.34, 5.12, 22.27], [-3.47, 9.94, 23.08], [1.57, 5.49, 23.12], [0.23, 8.01, 23.76], [-2.25, 7.28, 23.69], [8.92, 5.09, 24.64], [-1.08, 7.78, 24.56], [-1.3, 9.09, 25.28], [-0.99, 6.58, 25.54], [10.24, 1.26, 6.75], [4.41, 3.86, 6.73], [3.5, 10.26, 7.74], [4.46, 2.56, 7.54], [8.9, 2.29, 8.43], [5.73, 2.85, 8.44], [6.97, 0.35, 9.24], [7.67, 4.79, 9.25], [7.32, 2.57, 10.06], [5.73, 0.0, 10.09], [5.52, 1.27, 10.94], [9.12, 3.87, 10.93], [6.26, 3.87, 11.64], [8.38, 1.26, 11.64], [4.46, 2.57, 12.5], [8.59, 0.0, 12.5], [4.82, 4.77, 13.35], [9.82, 0.36, 13.35], [8.55, 2.93, 14.08], [6.09, 2.2, 14.08], [5.73, 0.0, 14.93], [7.32, 2.57, 14.93], [7.1, 3.83, 15.78], [7.54, 1.3, 15.78], [10.4, 1.3, 16.51], [4.24, 3.83, 16.51], [8.59, 0.0, 17.36], [4.46, 2.57, 17.36], [8.96, 2.2, 18.22], [5.68, 2.93, 18.22], [6.95, 0.36, 18.95], [7.68, 4.77, 18.95], [7.32, 2.57, 19.8], [5.73, 0.0, 19.8], [5.51, 1.27, 20.64], [9.14, 3.87, 20.67], [6.28, 3.86, 21.37], [8.4, 1.25, 21.41], [4.45, 2.57, 22.21], [3.52, 10.26, 22.28], [4.77, 4.76, 23.0], [9.83, 0.35, 23.16], [8.53, 2.77, 23.92], [6.02, 2.28, 23.91], [0.51, 10.25, 24.55], [7.28, 2.48, 24.8], [7.28, 3.74, 25.7], [7.21, 1.19, 25.67], [7.7, 6.39, 6.75], [1.87, 9.0, 6.73], [6.04, 5.13, 7.74], [1.91, 7.7, 7.54], [6.36, 7.42, 8.43], [3.18, 7.98, 8.44], [4.43, 5.48, 9.24], [5.12, 9.92, 9.25], [4.78, 7.7, 10.06], [3.18, 5.13, 10.09], [2.98, 6.4, 10.94], [6.58, 9.0, 10.93], [3.72, 9.0, 11.64], [5.84, 6.4, 11.64], [1.91, 7.7, 12.5], [6.05, 5.13, 12.5], [2.28, 9.9, 13.35], [7.28, 5.49, 13.35], [6.0, 8.06, 14.08], [3.55, 7.34, 14.08], [3.18, 5.13, 14.93], [4.78, 7.7, 14.93], [4.56, 8.96, 15.78], [5.0, 6.44, 15.78], [7.86, 6.44, 16.51], [1.69, 8.96, 16.51], [6.05, 5.13, 17.36], [1.91, 7.7, 17.36], [6.41, 7.34, 18.22], [3.14, 8.06, 18.22], [4.41, 5.49, 18.95], [5.14, 9.9, 18.95], [4.78, 7.7, 19.8], [3.18, 5.13, 19.8], [2.97, 6.39, 20.66], [6.58, 9.0, 20.64], [3.74, 8.99, 21.43], [5.84, 6.38, 21.37], [1.94, 7.7, 22.26], [6.05, 5.12, 22.22], [2.26, 9.92, 23.1], [7.25, 5.46, 23.11], [6.03, 8.15, 23.81], [3.55, 7.42, 23.93], [3.27, 5.15, 24.64], [4.89, 7.63, 24.72], [4.82, 8.71, 25.82], [5.18, 6.25, 25.29], [1.9, 5.16, 38.14], [-1.71, 7.4, 37.53], [4.73, 5.77, 37.32], [1.33, 7.88, 36.74], [-1.55, 9.67, 36.83], [2.2, 4.97, 35.89], [4.19, 3.74, 35.19], [0.65, 5.93, 34.41], [-2.13, 7.66, 34.43], [3.64, 6.44, 33.66], [0.85, 8.18, 33.72], [4.54, 3.5, 32.92], [-0.7, 9.16, 32.24], [2.96, 4.48, 31.41], [0.16, 6.23, 31.47], [5.98, 4.97, 30.81], [3.18, 6.72, 30.68], [-0.31, 8.87, 29.98], [1.66, 7.69, 29.2], [5.41, 2.97, 28.62], [2.32, 4.79, 28.37], [-0.93, 6.85, 27.78], [5.31, 5.2, 27.9], [1.9, 7.56, 26.92], [4.02, 8.58, 38.14], [5.5, 0.56, 37.53], [6.85, 9.19, 37.32], [8.54, 1.03, 36.74], [5.66, 2.83, 36.83], [4.32, 8.39, 35.89], [6.31, 7.16, 35.19], [2.77, 9.36, 34.41], [5.07, 0.82, 34.43], [5.76, 9.87, 33.66], [8.06, 1.34, 33.72], [6.67, 6.93, 32.92], [6.5, 2.32, 32.24], [5.11, 7.93, 31.36], [2.32, 9.64, 31.47], [-3.39, 8.44, 30.7], [5.33, 10.19, 30.61], [7.04, 2.0, 30.01], [9.13, 0.89, 28.85], [7.36, 6.47, 28.14], [4.62, 8.21, 28.18], [6.43, 0.15, 27.9], [-3.7, 8.72, 27.53], [9.99, 1.7, 26.8], [-0.23, 1.74, 38.14], [7.62, 3.98, 37.53], [2.6, 2.35, 37.32], [-0.79, 4.46, 36.74], [7.79, 6.25, 36.83], [0.08, 1.55, 35.89], [2.07, 0.31, 35.19], [9.98, 2.51, 34.41], [7.2, 4.24, 34.43], [1.52, 3.02, 33.66], [-1.27, 4.76, 33.72], [2.42, 0.08, 32.92], [-2.83, 5.74, 32.24], [0.87, 1.09, 31.43], [9.51, 2.78, 31.49], [3.91, 1.56, 30.76], [1.07, 3.32, 30.66], [-2.65, 5.64, 29.93], [-0.71, 4.35, 29.38], [-1.76, 9.8, 28.43], [0.8, 1.28, 28.47], [8.12, 3.65, 27.91], [3.84, 1.66, 27.48], [-0.51, 3.87, 27.15]], "largest_force_eV_per_A": 0.087}, "notes_on_the_results": {"warnings": ["The interface has rearranged, moving an atom of Si in YSi₂ by 1.4 Å. The work includes that, and another search could end elsewhere."]}, "run_times": ["structure search with the learned potential PET-MAD and D3 (264 atoms): 973 s on 16 vCPUs (AMD EPYC).", "r²SCAN+rVV10 potentials and edges of a bulk crystal in our DFT code (12 atoms): 5 s on 16 vCPUs (AMD EPYC).", "HSE06 band edges of a bulk crystal in our DFT code (12 atoms): 36 s on 16 vCPUs (AMD EPYC).", "r²SCAN+rVV10 relaxation of a slab in our DFT code, 3 runs (72 to 264 atoms): 110 to 1,346 s each on 16 vCPUs (AMD EPYC, Intel Xeon).", "r²SCAN+rVV10 single point of a slab in our DFT code (264 atoms): 275 s on 60 vCPUs (AMD EPYC).", "r²SCAN+rVV10 single point of a slab in our DFT code, 2 runs (72 to 192 atoms): 43 to 679 s each on 16 vCPUs (AMD EPYC, Intel Xeon)."]}